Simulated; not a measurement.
{"formula": "InNb3S6", "space_group": "P6_3/mcm", "property": "orbital make-up of the electronic states", "method": {"name": "r²SCAN, with Löwdin's projections of the states", "program": "our DFT code", "known_error": "In our tests on 61 crystals, our DFT code and VASP agreed within 0.05 eV on a centre and 1 point on a share nine times in ten, but another choice of orbitals often changes a share by 10 to 60% of itself, and typically moves a centre by 0.1 eV, or by 0.3 for an early metal's d and 0.7 for a metal's p."}, "notes": ["Our DFT code projects the states on free atoms' orbitals, made orthogonal by Löwdin's method, and our own script averages over energy, so counts and shares are approximate.", "A shell's centre is the mean energy of the middle 80% of its filled states, over all its element's atoms, and its marks are the means around their 10% and 90% points. Its count includes its share of the bonds, so a formally empty shell has one too.", "Energies are from the Fermi level, and states are counted down to −17 eV. A shell may have gaps between its marks, so its centre is a mean and needn't be a level. Weight in a distant band can pull a mark far out, and the centre too.", "Densities of states are of both spins, and are converged to about 5%, except beside narrow peaks and in dips. Those at the Fermi level are averaged over about 0.1 eV, so beside a steep edge they take in its tail.", "The rest of the states lies in shells that aren't named, such as most elements' outer s, or in no orbital, as between the atoms. Most metals' empty p shells aren't projected on, so their neighbours' counts and shares take in part of that weight.", "These states are calculated without spin–orbit coupling, which would split In 5p."], "structure": {"cell": {"a": 5.824, "c": 13.608}, "sites": [["In", "2b", 0, 0, 0], ["Nb", "2a", 0, 0, 0.25], ["Nb", "4c", "1/3", "2/3", 0.25], ["S", "12k", 0.3343, 0, 0.1354]], "relaxed_in": "r²SCAN", "starting_structure": "a guess, made by putting other elements into another crystal's structure, and relaxing or resizing it with learned potentials"}, "values": {"filled_shells": {"In 5s": {"electrons_per_atom": 1.1, "centre_eV": -5.73, "lower_mark_eV": -12.2, "upper_mark_eV": -0.4}, "In 5p": {"electrons_per_atom": 1.4, "centre_eV": null, "lower_mark_eV": null, "upper_mark_eV": -2.6}, "Nb 4d": {"electrons_per_atom": 4.2, "centre_eV": null, "lower_mark_eV": null, "upper_mark_eV": -0.4}, "S 3p": {"electrons_per_atom": 4.4, "centre_eV": -3.89, "lower_mark_eV": -6.0, "upper_mark_eV": -2.2}}, "states_at_the_fermi_level_per_eV_per_atom": 0.36, "mean_states_per_eV_per_atom_in_ranges_from_the_fermi_level": {"−1.5 to 0 eV": 0.4, "−0.3 to 0 eV": 0.37, "0 to 0.3 eV": 0.26, "0 to 1.5 eV": 0.13}, "shares_at_the_fermi_level_percent": {"Nb 4d": 65, "In 5s": 15, "S 3p": 13, "In 5p": 1, "the rest": 6}, "states_at_the_fermi_level_per_eV_per_atom_of_its_element": {"In 5s": 0.55, "In 5p": 0.026, "Nb 4d": 0.77, "S 3p": 0.077}}, "ground_state": {"method": "r²SCAN", "program": "our DFT code", "energy_above_hull_meV_per_atom": 10, "magnetic_order": "none"}, "notes_on_the_results": {"notes": ["Part of In 5p lies far down, among the s bands, which pull its lower mark down to −14.0 eV, and can pull its centre too, which comes out at −7.40 eV, so neither is given as a value.", "Part of Nb 4d lies far down, among the s bands, which pull its lower mark down to −9.1 eV, and can pull its centre too, which comes out at −3.05 eV, so neither is given as a value.", "Within 1.5 eV of the Fermi level the density of states, per eV and atom and averaged over about 0.1 eV, is highest (0.83) at −0.70 eV. It stays above half of that from −0.97 to −0.33 eV. Unaveraged, it is under 0.002, as in a gap or a very light band, from about −1.72 to −1.27 eV."]}, "run_times": {"this_property": ["Our DFT code, r²SCAN single point with density of states (20 atoms, 147 k-points, 845-point k-mesh for the density of states): 24 s on 16 vCPUs (AMD EPYC)."]}}